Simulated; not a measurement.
{"material": "Fm-3m K₂PdCl₆(100) on Fdd2 TiP₂S₆(110)", "family": "junctions of semiconductors and insulators", "design": {"substrate": "TiP2S6", "film": "K2PdCl6", "fit": 1}, "method": "One abrupt interface between two stoichiometric slabs in vacuum, at 0 K, with the film strained to the substrate. Indices are on the axes of each space group's standard setting. Each crystal was relaxed beforehand in r²SCAN+rVV10 in VASP. The learned potential PET-MAD ranked its faces and endings, and with D3 chose the arrangement, and but for magnetic metals and some other magnets set the film's thinning and inner displacements and each slab's far face, which DFT holds as they are. r²SCAN+rVV10 in our DFT code (PAW, 480 eV, dipole correction) relaxed up to 6 Å on each side of the interface, and the same atoms of each slab alone, for up to three pairs of endings. The values are those of the pair with the highest work of separation less the cost of its two cuts, which is the potential's less what the bare slabs gain in DFT. Band edges are those of the unstrained bulk crystals in HSE06, plus any spin–orbit shift from r²SCAN in VASP, lined up by the atoms' potentials in each slab's middle, and followed to the interface along any field there.", "check_against_measurements": {"summary": "The valence offsets were compared with published measurements on 103 pairs, whatever face was measured, and the conduction offsets on 40, many of them derived from measured gaps. They were 0.91 and 0.93 eV off (root mean square). Half of the valence offsets were within 0.38 eV, but 19 missed by over 1 eV, and the worst by 3.9 eV. Sorted afterwards, those with a face that is said to be made neutral by a partly filled plane, or with a warning of a field, did no better than predicting no change, and those with a gap of over 6 eV were about 1.2 eV off. The work and the dipole are unchecked. About a fifth of the library was added after this comparison: most of its magnets, ordered alloys and semimetals, every crystal of over 24 atoms, and those with Pr, Nd or a noble gas.", "properties": {"valence offset": {"bar": "missed, with a mean error in a change of 0.92 eV, against a bar of 0.35 and 1.76 for predicting no change", "least_change_taken_as_resolved": "0.95 eV"}, "conduction offset": {"bar": "missed, with a mean error in a change of 0.70 eV, against a bar of 0.35 and 1.42 for predicting no change", "least_change_taken_as_resolved": "0.95 eV"}}}, "known_limit": "Our DFT code often warns that a k-mesh, which is shifted off Γ, lacks the crystal's symmetry. For 107 bulk crystals with that warning, the HSE06 gaps were within 0.1 eV of VASP's. Its effect on the slabs is untested.", "warnings": ["Nothing tests how far the two crystals would react in time, or whether this interface could be grown. Other faces, endings or oxygen contents can give very different values."], "caution": "Some of these results are doubtful; see the notes after them.", "substrate": {"formula": "TiP2S6", "space_group": "Fdd2", "lattice_lengths_A": [7.633, 11.07, 21.064], "face": "(110)", "cells_in_the_ending": 1, "outer_planes_before_relaxing": "S₂, S₄ at 0.4 Å, P at 0.8 Å, P at 1.6 Å (the cut goes through a plane of PS₆, and leaves it partly filled, with S₂)", "on_the_relaxed_bare_face": "each element's outermost atom lies at a depth of 0.0 Å for S, 0.6 Å for P and 1.7 Å for Ti", "hse06_gap_eV": 2.33, "r2scan_rvv10_gap_without_spin_orbit_coupling_eV": 1.57, "spin_orbit_coupling_included": false, "bare_ionisation_energy_eV": 7.2, "bare_electron_affinity_eV": 4.87}, "film": {"formula": "K2PdCl6", "space_group": "Fm-3m", "lattice_lengths_A": [9.62, 9.62, 9.62], "face": "(100)", "cells_in_the_ending": 1, "outer_planes_before_relaxing": "KCl, PdCl₄ at 2.4 Å (the cut goes through a plane of K₂Cl₂, and leaves it partly filled, with KCl)", "on_the_relaxed_bare_face": "each element's outermost atom lies at a depth of 0.0 Å for Cl, 0.5 Å for K and 2.3 Å for Pd", "note": "The lattice lengths are the unstrained crystal's, and the bare levels the strained film's.", "hse06_gap_eV": 2.14, "r2scan_rvv10_gap_without_spin_orbit_coupling_eV": 1.23, "spin_orbit_coupling_included": true, "bare_ionisation_energy_eV": 6.76, "bare_electron_affinity_eV": 4.62}, "fit": "3 cells of K₂PdCl₆(100) on 1 of TiP₂S₆(110), with [011] along [1-10], in 141.6 Å² and 243 atoms; the film is strained by +3.2% and −1.2% in the plane and −0.8% along its normal", "values": {"valence_offset_eV": -0.39, "conduction_offset_eV": -0.58, "work_of_separation_J_per_m2": 0.22, "shortest_distance_across_A": 2.24, "interface_dipole_eV": -0.83, "alignment": "staggered (type II), with the lower conduction edge in K₂PdCl₆ and the higher valence edge in TiP₂S₆"}, "standard_errors": {}, "definitions": {"valence_offset_eV": "The film's valence edge less the substrate's.", "conduction_offset_eV": "The film's conduction edge less the substrate's.", "work_of_separation_J_per_m2": "The energy to part the interface into two relaxed slabs, with the film still strained.", "shortest_distance_across_A": "The shortest distance between an atom of the substrate and one of the film.", "interface_dipole_eV": "How far joining raises the film's levels against the substrate's, from where a common vacuum level puts them."}, "search": ["the learned potential PET-MAD, with D3's dispersion, relaxed 32 placings, and has a work of separation of 0.24 J/m² for this one", "TiP₂S₆ ends, before relaxing and in one cell of its face, in S₂, S₄ at 0.4 Å, P at 0.8 Å, P at 1.6 Å (the cut goes through a plane of PS₆, and leaves it partly filled, with S₂)", "K₂PdCl₆ ends, before relaxing and in one cell of its face, in KCl, PdCl₄ at 2.4 Å (the cut goes through a plane of K₂Cl₂, and leaves it partly filled, with KCl)"], "other_endings": [], "bonding": "shortest distance across 2.24 Å (Cl–Ti, the film's atom first); contacts within 1.17 times their covalent radii and 0.7 Å of both atoms' shortest: Cl–Ti 0.7 per nm² at 2.24 Å, K–S 3.5 per nm² at 3.24–3.51 Å", "structure": {"cell_A": [[6.723, 0.0, 0.0], [0.0, 21.064, 0.0], [0.0, 0.0, 60.48]], "symbols": "S S S S S S P P Ti Ti P P S S S S S S S S S S S S P P Ti Ti P P S S S S S S S S S S S S P P Ti Ti P P S S S S S S S S S S S S P P Ti Ti P P S S S S S S S S S S S S P P Ti Ti P P S S S S S S S S S S S S P P Ti Ti P P S S S S S S K Cl Pd Cl Cl Cl Cl Cl K K Cl Pd Cl Cl Cl Cl Cl K K Cl Pd Cl Cl Cl Cl Cl K K Cl Pd Cl Cl Cl Cl Cl K K Cl Pd Cl Cl Cl Cl Cl K K Cl Pd Cl Cl Cl Cl Cl K K Cl Pd Cl Cl Cl Cl Cl K K Cl Pd Cl Cl Cl Cl Cl K K Cl Pd Cl Cl Cl Cl Cl K K Cl Pd Cl Cl Cl Cl Cl K K Cl Pd Cl Cl Cl Cl Cl K K Cl Pd Cl Cl Cl Cl Cl K K Cl Pd Cl Cl Cl Cl Cl K K Cl Pd Cl Cl Cl Cl Cl K K Cl Pd Cl Cl Cl Cl Cl K", "substrate_atoms": 108, "positions_from_the_learned_potential_A": [[5.02, 15.74, 7.82], [4.81, 12.39, 8.05], [1.91, 14.22, 8.07], [1.94, 10.34, 8.48], [4.95, 8.81, 8.54], [1.49, 6.89, 8.48], [3.81, 14.36, 8.4], [1.53, 8.69, 9.52], [4.11, 10.92, 9.53], [1.37, 6.15, 10.68], [6.11, 8.8, 10.17], [4.07, 14.11, 10.62], [3.35, 4.99, 11.26], [5.97, 7.07, 11.28], [2.46, 8.29, 11.27], [5.83, 10.48, 11.2], [6.04, 14.18, 11.18], [2.82, 1.65, 11.22], [3.13, 12.36, 11.16], [0.27, 4.04, 11.05], [0.05, 20.79, 11.36], [3.13, 19.42, 11.49], [6.52, 17.45, 11.51], [3.19, 15.63, 11.63], [2.09, 3.45, 11.72], [6.37, 19.18, 12.52], [1.94, 21.04, 12.86], [5.27, 15.76, 12.79], [4.25, 19.19, 13.16], [2.03, 3.41, 13.94], [0.65, 15.52, 14.12], [4.09, 17.45, 14.16], [0.74, 19.42, 14.22], [3.87, 20.79, 14.32], [3.99, 3.62, 14.38], [0.57, 12.19, 14.39], [1.15, 1.65, 14.44], [4.45, 14.15, 14.45], [4.57, 10.26, 14.51], [0.98, 8.89, 14.62], [4.35, 6.92, 14.68], [1.07, 4.99, 14.71], [6.41, 13.94, 14.89], [4.2, 8.67, 15.68], [6.5, 10.53, 15.99], [3.14, 5.26, 15.99], [2.08, 8.67, 16.29], [6.59, 13.94, 17.08], [5.21, 4.99, 17.26], [1.93, 6.92, 17.3], [5.3, 8.89, 17.36], [1.7, 10.26, 17.47], [1.83, 14.15, 17.52], [5.13, 1.65, 17.53], [5.71, 12.19, 17.59], [2.28, 3.62, 17.6], [2.41, 20.79, 17.65], [5.53, 19.42, 17.76], [2.18, 17.45, 17.82], [5.63, 15.52, 17.85], [4.24, 3.41, 18.03], [2.03, 19.21, 18.82], [4.33, 21.06, 19.13], [0.97, 15.79, 19.13], [6.64, 19.21, 19.43], [4.42, 3.41, 20.23], [3.04, 15.52, 20.41], [6.48, 17.45, 20.44], [3.13, 19.42, 20.5], [6.26, 20.79, 20.61], [6.38, 3.62, 20.66], [2.96, 12.19, 20.67], [3.54, 1.65, 20.73], [0.12, 14.15, 20.74], [0.24, 10.26, 20.79], [3.37, 8.89, 20.9], [0.02, 6.92, 20.96], [3.46, 4.99, 21.0], [2.08, 13.94, 21.17], [6.58, 8.66, 21.95], [2.17, 10.5, 22.25], [5.55, 5.23, 22.32], [4.47, 8.66, 22.6], [2.23, 13.88, 23.4], [0.92, 5.0, 23.42], [4.33, 6.92, 23.61], [0.97, 8.87, 23.62], [4.06, 10.25, 23.76], [4.18, 14.11, 23.86], [0.76, 1.65, 23.69], [1.31, 12.14, 23.87], [4.74, 3.64, 23.89], [4.78, 20.73, 23.83], [1.16, 19.37, 23.91], [4.67, 17.33, 24.18], [1.25, 15.41, 24.3], [6.72, 3.45, 24.36], [4.42, 19.19, 25.07], [6.7, 0.14, 25.35], [3.31, 15.84, 25.37], [2.25, 19.21, 25.56], [0.45, 3.56, 26.54], [2.14, 17.49, 26.67], [5.5, 19.44, 26.73], [1.92, 20.79, 26.74], [2.39, 3.37, 26.48], [6.09, 1.74, 26.86], [6.27, 5.07, 27.35], [3.6, 4.99, 52.16], [3.6, 8.5, 52.66], [3.61, 8.51, 50.33], [1.99, 6.84, 50.28], [5.24, 3.15, 50.3], [1.97, 3.13, 50.29], [5.25, 6.86, 50.31], [3.62, 8.51, 48.01], [0.25, 8.51, 47.89], [3.61, 4.99, 47.84], [0.25, 5.0, 47.8], [0.25, 5.0, 45.47], [5.35, 3.33, 45.47], [1.87, 6.67, 45.47], [5.34, 6.66, 45.47], [1.88, 3.33, 45.47], [0.25, 5.0, 43.15], [3.61, 5.0, 43.07], [0.25, 8.51, 43.1], [3.61, 8.51, 43.02], [3.61, 8.51, 40.7], [1.99, 6.85, 40.7], [5.23, 3.15, 40.7], [1.98, 3.15, 40.7], [5.24, 6.84, 40.7], [3.61, 8.51, 38.38], [0.25, 8.51, 38.3], [3.61, 5.0, 38.32], [0.25, 5.0, 38.25], [0.25, 5.0, 35.93], [5.35, 3.33, 35.93], [1.87, 6.67, 35.92], [5.34, 6.66, 35.93], [1.88, 3.33, 35.93], [0.24, 5.02, 33.6], [3.61, 5.01, 33.53], [0.27, 8.44, 33.48], [3.6, 8.43, 33.39], [3.64, 8.49, 31.07], [1.95, 6.9, 31.03], [5.21, 3.15, 31.19], [1.96, 3.16, 31.29], [5.2, 6.78, 31.07], [3.49, 1.44, 28.98], [3.47, 4.91, 29.09], [3.6, 19.03, 52.16], [3.6, 1.48, 52.66], [3.61, 1.49, 50.33], [1.99, 20.88, 50.28], [5.24, 17.19, 50.3], [1.97, 17.17, 50.29], [5.25, 20.9, 50.31], [3.62, 1.49, 48.01], [0.25, 1.49, 47.89], [3.61, 19.04, 47.84], [0.25, 19.04, 47.8], [0.25, 19.04, 45.47], [5.35, 17.38, 45.47], [1.87, 20.71, 45.47], [5.34, 20.7, 45.47], [1.88, 17.38, 45.47], [0.25, 19.04, 43.15], [3.61, 19.04, 43.07], [0.25, 1.49, 43.1], [3.61, 1.49, 43.02], [3.61, 1.49, 40.7], [1.99, 20.89, 40.7], [5.23, 17.2, 40.7], [1.98, 17.19, 40.7], [5.24, 20.89, 40.7], [3.61, 1.49, 38.38], [0.25, 1.49, 38.3], [3.61, 19.04, 38.32], [0.25, 19.04, 38.25], [0.25, 19.04, 35.93], [5.35, 17.38, 35.93], [1.87, 20.71, 35.92], [5.34, 20.7, 35.93], [1.88, 17.38, 35.93], [0.24, 18.96, 33.6], [3.61, 19.08, 33.63], [0.24, 1.55, 33.58], [3.65, 1.57, 33.6], [3.58, 1.5, 31.28], [1.94, 20.91, 31.42], [5.12, 17.23, 31.0], [1.89, 17.02, 30.85], [5.22, 20.91, 31.3], [3.96, 14.82, 27.25], [3.46, 19.3, 29.36], [3.6, 12.01, 52.16], [3.6, 15.52, 52.66], [3.61, 15.53, 50.33], [1.99, 13.86, 50.28], [5.24, 10.17, 50.3], [1.97, 10.15, 50.29], [5.25, 13.88, 50.31], [3.62, 15.53, 48.01], [0.25, 15.53, 47.89], [3.61, 12.02, 47.84], [0.25, 12.02, 47.8], [0.25, 12.02, 45.47], [5.35, 10.36, 45.47], [1.87, 13.69, 45.47], [5.34, 13.68, 45.47], [1.88, 10.35, 45.47], [0.25, 12.02, 43.15], [3.61, 12.02, 43.07], [0.25, 15.53, 43.1], [3.61, 15.53, 43.02], [3.61, 15.53, 40.7], [1.99, 13.87, 40.7], [5.23, 10.18, 40.7], [1.98, 10.17, 40.7], [5.24, 13.87, 40.7], [3.61, 15.53, 38.38], [0.25, 15.53, 38.3], [3.61, 12.02, 38.32], [0.25, 12.02, 38.25], [0.25, 12.02, 35.93], [5.35, 10.36, 35.93], [1.87, 13.69, 35.92], [5.34, 13.68, 35.93], [1.88, 10.35, 35.93], [0.25, 12.06, 33.59], [3.61, 11.93, 33.55], [0.22, 15.52, 33.42], [3.54, 15.43, 33.33], [3.6, 15.49, 31.01], [2.09, 13.77, 30.79], [5.33, 10.09, 31.19], [2.05, 10.2, 31.12], [5.32, 13.96, 30.89], [3.68, 8.57, 28.74], [3.84, 11.76, 29.13]], "relaxed_positions_A": [[5.02, 15.74, 7.82], [4.81, 12.39, 8.05], [1.91, 14.22, 8.07], [1.94, 10.34, 8.48], [4.95, 8.81, 8.54], [1.49, 6.89, 8.48], [3.81, 14.36, 8.4], [1.53, 8.69, 9.52], [4.11, 10.92, 9.53], [1.37, 6.15, 10.68], [6.11, 8.8, 10.17], [4.07, 14.11, 10.62], [3.35, 4.99, 11.26], [5.97, 7.07, 11.28], [2.46, 8.29, 11.27], [5.83, 10.48, 11.2], [6.04, 14.18, 11.18], [2.82, 1.65, 11.22], [3.13, 12.36, 11.16], [0.27, 4.04, 11.05], [0.05, 20.79, 11.36], [3.13, 19.42, 11.49], [6.52, 17.45, 11.51], [3.19, 15.63, 11.63], [2.09, 3.45, 11.72], [6.37, 19.18, 12.52], [1.94, 21.04, 12.86], [5.27, 15.76, 12.79], [4.25, 19.19, 13.16], [2.03, 3.41, 13.94], [0.65, 15.52, 14.12], [4.09, 17.45, 14.16], [0.74, 19.42, 14.22], [3.87, 20.79, 14.32], [3.99, 3.62, 14.38], [0.57, 12.19, 14.39], [1.15, 1.65, 14.44], [4.45, 14.15, 14.45], [4.57, 10.26, 14.51], [0.98, 8.89, 14.62], [4.35, 6.92, 14.68], [1.07, 4.99, 14.71], [6.41, 13.94, 14.89], [4.2, 8.67, 15.68], [6.5, 10.53, 15.99], [3.14, 5.26, 15.99], [2.08, 8.67, 16.29], [6.59, 13.94, 17.08], [5.21, 4.99, 17.26], [1.93, 6.92, 17.3], [5.3, 8.89, 17.36], [1.7, 10.26, 17.47], [1.83, 14.15, 17.52], [5.13, 1.65, 17.53], [5.71, 12.19, 17.59], [2.28, 3.62, 17.6], [2.41, 20.79, 17.65], [5.53, 19.42, 17.76], [2.18, 17.45, 17.82], [5.63, 15.52, 17.85], [4.24, 3.41, 18.03], [2.03, 19.21, 18.82], [4.33, 21.06, 19.13], [0.97, 15.79, 19.13], [6.64, 19.21, 19.43], [4.42, 3.41, 20.23], [3.04, 15.52, 20.41], [6.48, 17.45, 20.44], [3.13, 19.42, 20.5], [6.26, 20.79, 20.61], [6.38, 3.62, 20.66], [2.96, 12.19, 20.67], [3.54, 1.65, 20.73], [0.12, 14.15, 20.74], [0.24, 10.26, 20.79], [3.37, 8.89, 20.9], [0.02, 6.92, 20.96], [3.46, 4.99, 21.0], [2.08, 13.94, 21.17], [6.58, 8.66, 21.96], [2.16, 10.48, 22.25], [5.55, 5.23, 22.32], [4.47, 8.66, 22.6], [2.22, 13.88, 23.4], [0.93, 5.0, 23.43], [4.32, 6.91, 23.61], [0.97, 8.88, 23.63], [4.06, 10.25, 23.76], [4.19, 14.09, 23.88], [0.76, 1.65, 23.71], [1.31, 12.14, 23.86], [4.75, 3.67, 23.93], [4.78, 20.73, 23.82], [1.14, 19.37, 23.92], [4.63, 17.34, 24.16], [1.26, 15.43, 24.3], [6.73, 3.46, 24.35], [4.41, 19.2, 25.06], [6.7, 0.1, 25.33], [3.34, 15.81, 25.38], [2.25, 19.2, 25.57], [0.46, 3.52, 26.53], [2.18, 17.46, 26.67], [5.49, 19.46, 26.73], [1.91, 20.77, 26.76], [2.42, 3.37, 26.53], [6.13, 1.73, 26.9], [6.34, 5.07, 27.37], [3.6, 5.0, 52.13], [3.61, 8.5, 52.63], [3.61, 8.51, 50.29], [1.99, 6.84, 50.25], [5.24, 3.15, 50.27], [1.97, 3.13, 50.26], [5.25, 6.86, 50.27], [3.62, 8.51, 47.97], [0.26, 8.51, 47.85], [3.61, 5.0, 47.81], [0.25, 5.0, 47.76], [0.25, 5.0, 45.44], [5.35, 3.34, 45.44], [1.87, 6.67, 45.44], [5.34, 6.66, 45.44], [1.88, 3.34, 45.44], [0.25, 5.0, 43.12], [3.61, 5.0, 43.04], [0.25, 8.51, 43.06], [3.61, 8.51, 42.99], [3.61, 8.51, 40.67], [1.99, 6.85, 40.66], [5.24, 3.16, 40.66], [1.98, 3.15, 40.67], [5.24, 6.85, 40.67], [3.61, 8.51, 38.35], [0.25, 8.51, 38.27], [3.61, 5.0, 38.29], [0.25, 5.0, 38.21], [0.25, 5.0, 35.89], [5.35, 3.34, 35.89], [1.87, 6.67, 35.89], [5.34, 6.66, 35.89], [1.88, 3.34, 35.89], [0.25, 5.02, 33.57], [3.61, 5.01, 33.5], [0.26, 8.43, 33.47], [3.6, 8.43, 33.41], [3.63, 8.48, 31.09], [1.93, 6.9, 31.06], [5.22, 3.16, 31.19], [1.97, 3.17, 31.28], [5.2, 6.77, 31.1], [3.52, 1.45, 28.98], [3.49, 4.94, 29.15], [3.6, 19.04, 52.13], [3.61, 1.48, 52.63], [3.61, 1.49, 50.29], [1.99, 20.89, 50.25], [5.24, 17.2, 50.27], [1.97, 17.18, 50.26], [5.25, 20.9, 50.27], [3.62, 1.49, 47.97], [0.26, 1.49, 47.85], [3.61, 19.04, 47.81], [0.25, 19.04, 47.76], [0.25, 19.04, 45.44], [5.35, 17.38, 45.44], [1.87, 20.71, 45.44], [5.34, 20.7, 45.44], [1.88, 17.38, 45.44], [0.25, 19.05, 43.12], [3.61, 19.04, 43.04], [0.25, 1.49, 43.06], [3.61, 1.49, 42.99], [3.61, 1.49, 40.67], [1.99, 20.89, 40.66], [5.24, 17.2, 40.66], [1.98, 17.19, 40.67], [5.24, 20.89, 40.67], [3.61, 1.49, 38.35], [0.25, 1.49, 38.27], [3.61, 19.04, 38.29], [0.25, 19.05, 38.21], [0.25, 19.04, 35.89], [5.35, 17.38, 35.89], [1.87, 20.71, 35.89], [5.34, 20.7, 35.89], [1.88, 17.38, 35.89], [0.25, 18.97, 33.57], [3.62, 19.12, 33.59], [0.23, 1.58, 33.56], [3.65, 1.57, 33.6], [3.59, 1.51, 31.28], [1.94, 20.93, 31.41], [5.12, 17.22, 31.0], [1.88, 17.02, 30.87], [5.23, 20.91, 31.31], [3.98, 14.82, 27.28], [3.45, 19.31, 29.36], [3.6, 12.02, 52.13], [3.61, 15.53, 52.63], [3.61, 15.53, 50.29], [1.99, 13.86, 50.25], [5.24, 10.17, 50.27], [1.97, 10.15, 50.26], [5.25, 13.88, 50.27], [3.62, 15.53, 47.97], [0.26, 15.53, 47.85], [3.61, 12.02, 47.81], [0.25, 12.02, 47.76], [0.25, 12.02, 45.44], [5.35, 10.36, 45.44], [1.87, 13.69, 45.44], [5.34, 13.68, 45.44], [1.88, 10.36, 45.44], [0.25, 12.02, 43.12], [3.61, 12.02, 43.04], [0.25, 15.53, 43.06], [3.61, 15.54, 42.99], [3.61, 15.53, 40.67], [1.99, 13.87, 40.66], [5.24, 10.18, 40.66], [1.98, 10.17, 40.67], [5.24, 13.87, 40.67], [3.61, 15.53, 38.35], [0.25, 15.53, 38.27], [3.61, 12.02, 38.29], [0.25, 12.02, 38.21], [0.25, 12.02, 35.89], [5.35, 10.36, 35.89], [1.87, 13.69, 35.89], [5.34, 13.68, 35.89], [1.88, 10.36, 35.89], [0.26, 12.06, 33.56], [3.62, 11.91, 33.5], [0.21, 15.52, 33.42], [3.54, 15.42, 33.34], [3.6, 15.48, 31.01], [2.08, 13.76, 30.81], [5.33, 10.08, 31.2], [2.04, 10.2, 31.15], [5.32, 13.94, 30.9], [3.66, 8.54, 28.75], [3.81, 11.72, 29.14]], "largest_force_eV_per_A": 0.029}, "notes_on_the_results": {"warnings": ["The slab of TiP₂S₆ carries a field, by which its levels are put 0.22 eV higher at the interface than in its middle. The values are less sure for that.", "Alone, the slab of TiP₂S₆ has states deep in its gap, as a face that isn't fully reconstructed does. Its bare levels, the dipole and the work may therefore be far from a real surface's, and so may the line-up where the crystals hardly bond.", "K₂PdCl₆'s bare levels, and so the dipole, are those of its partly filled plane, and may be far from a real surface's. So may the line-up, where the crystals hardly bond.", "The joined cell has next to no gap in r²SCAN, so the offsets depend on how the states there are filled.", "The joined cell has rearranged, moving an atom of Cl in K₂PdCl₆ by 1.7 Å, and another search could end elsewhere.", "The crystals have begun to react or mix, and the values include that. These atoms have lost at least half of their shortest bonds to their own crystal, and are bonded to the other: 1 Cl of K₂PdCl₆ (from Pd to Ti).", "Alone, the slab of TiP₂S₆ has rearranged, moving an atom of Ti by 1.5 Å. Its bare levels are that slab's, and the work is measured against it."]}, "run_times": ["structure search with the learned potential PET-MAD and D3 (243 atoms): 735 s on 16 vCPUs (AMD EPYC).", "r²SCAN+rVV10 potentials and edges of a bulk crystal in our DFT code, 2 runs (9 to 18 atoms): 6 to 48 s each on 16 vCPUs (AMD EPYC, Intel Xeon).", "HSE06 band edges of a bulk crystal in our DFT code, 2 runs (9 to 18 atoms): 10 to 22 s each on 16 vCPUs (AMD EPYC).", "r²SCAN+rVV10 relaxation of a slab in our DFT code (243 atoms): 1,532 s on 60 vCPUs (Intel Xeon).", "r²SCAN+rVV10 single point of a slab in our DFT code (243 atoms): 550 s on 60 vCPUs (Intel Xeon).", "r²SCAN+rVV10 relaxation of a slab in our DFT code, 2 runs (108 to 135 atoms): 275 to 368 s each on 16 vCPUs (AMD EPYC, Intel Xeon).", "r²SCAN+rVV10 single point of a slab in our DFT code, 2 runs (108 to 135 atoms): 93 to 177 s each on 16 vCPUs (AMD EPYC)."]}